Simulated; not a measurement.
{"series": "Adsorption of NHx on TiN(111), with a full layer of NH in the places of the next N, beyond DFT", "what_changes": "the number of H", "about": "These values are gathered from the members' own records, and the series may have further members that aren't given here. A pair of members is compared in the methods that have both. The methods disagree on it if two put it in opposite orders, each by more than any stated margin, and it's otherwise too close to tell if one is within that margin. Signs are counted likewise. A percentage is null where the mean size is within the margin. Agreement between methods doesn't show that they're right.", "quantities": [{"quantity": "adsorption energy, in eV", "methods_and_checks": ["Plane-wave PAW DFT, with one adsorbate in a periodic slab's cell. A learned potential proposed the poses, r²SCAN+rVV10 relaxed the best, and the other functionals took its lowest structure, which they relaxed again on metals and left as it was elsewhere, so another form may be lower in them. Each value is for the lowest structure found in which the adsorbate stays whole, counted from the clean slab and the free adsorbate, and is negative for binding. A member that reacted in every start, or in effect in its lowest structure, is missing. Reactions weren't searched for and no barrier was calculated, so a member with no remark on a lower product may be only metastable too. Members can also differ in their cell, as each one's coverage shows, and unlike surfaces in their slab's thickness and in how fully they're ended. The methods beyond DFT are single points on r²SCAN+rVV10's structures. The RPA takes the whole slab and PBEsol's orbitals, and rSE adds renormalised single excitations. A CCSD(T)-corrected value is RPA+rSE's on the slab, or failing that r²SCAN+rVV10's, plus CCSD(T)'s difference from it on a capped cluster."], "members": [{"member": "N", "note": "1.1 per nm²; N bonded to the surface's Ti at 1.99 Å, with 2 Ti–N bonds of the slab opened; in r²SCAN+rVV10 its class is unchecked against measurements; in RPA its class is unchecked against measurements", "RPA": -3.06, "r²SCAN+rVV10": -3.37, "rev-vdW-DF2": -3.77, "vdW-DF2": -3.47, "RPBE": -3.35}, {"member": "NH2", "note": "1.1 per nm²; N bonded to the surface's Ti at 1.92 Å, with 3 Ti–N bonds of the slab opened; the search also met a lower product of a reaction, at -2.29 eV in r²SCAN+rVV10; in r²SCAN+rVV10 its class is unchecked against measurements; in RPA its class is unchecked against measurements", "RPA": -1.4, "r²SCAN+rVV10": -1.74, "rev-vdW-DF2": -1.71, "vdW-DF2": -2.22, "RPBE": -1.64}, {"member": "NH3", "note": "1.1 per nm²; hydrogen-bonded; in r²SCAN+rVV10 its class is unchecked against measurements; in RPA its class is unchecked against measurements", "RPA": -0.16, "r²SCAN+rVV10": -0.23, "rev-vdW-DF2": -0.2, "vdW-DF2": -0.2}], "agreement": {"margin": 0.05, "all methods": {"on_each_member's_sign": {"agree": 3, "disagree": 0}, "on_each_pair's_order": {"agree": 3, "disagree": 0}}, "r²SCAN+rVV10 against RPA": {"on_each_member's_sign": {"agree": 3, "disagree": 0}, "on_each_pair's_order": {"agree": 3, "disagree": 0}, "mean_difference": -0.24, "mean_absolute_difference_as_percent_of_the_mean_size": 15.6, "mean_absolute_difference_in_changes_between_members_as_percent_of_their_mean_size": 9.3}, "rev-vdW-DF2 against RPA": {"on_each_member's_sign": {"agree": 3, "disagree": 0}, "on_each_pair's_order": {"agree": 3, "disagree": 0}, "mean_difference": -0.353, "mean_absolute_difference_as_percent_of_the_mean_size": 22.9, "mean_absolute_difference_in_changes_between_members_as_percent_of_their_mean_size": 23.1}, "vdW-DF2 against RPA": {"on_each_member's_sign": {"agree": 3, "disagree": 0}, "on_each_pair's_order": {"agree": 3, "disagree": 0}, "mean_difference": -0.423, "mean_absolute_difference_as_percent_of_the_mean_size": 27.5, "mean_absolute_difference_in_changes_between_members_as_percent_of_their_mean_size": 26.9}, "RPBE against RPA": {"on_each_member's_sign": {"agree": 2, "disagree": 0}, "on_each_pair's_order": {"agree": 1, "disagree": 0}, "mean_difference": -0.265, "mean_absolute_difference_as_percent_of_the_mean_size": 11.9, "mean_absolute_difference_in_changes_between_members_as_percent_of_their_mean_size": 3.0}}}]}